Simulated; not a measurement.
{"reaction": "NiCp(NO) + SiH4 → Ni(SiH3)(NO) + CpH", "what": "Silylation in the gas: the SiH3 of SiH4 takes the place of Cp on Ni, and that leaves with its H.", "abbreviations": {"CpH": "cyclopentadiene, C5H6", "Cp": "cyclopentadienyl, C5H5"}, "about": "One reaction of two uncharged molecules in the gas. The first is a precursor for atomic layer or chemical vapour deposition, a fragment of one or the product of its earlier exchanges, and the other a co-reactant, etchant, by-product or radical that it may meet. Such reactions run where doses overlap, and are only analogues of those on a surface. The reaction was listed by rule, so the same pair may react faster in another way, and its molecules may never have been made. Each is taken as a monomer, though some, such as BH3 and many of Al's, dimerise. Formulas show which atoms are joined, and no multiple bonds.", "method": {"program": "PySCF 2.15.1, in Gaussian basis sets with density fitting. Elements beyond Kr have scalar-relativistic core potentials, and lighter ones no relativity.", "search": "The learned potential OrbMol-v2 searched each molecule's shapes, conformers and spins. It sought the path from random guesses with the bonds half made, and by drawing the free molecules together, and followed each saddle down on both sides. Isomers of one complex are taken to interconvert freely.", "structures": "The lowest few forms of each molecule and the lowest path's saddles were relaxed in ωB97X-D3(BJ), in def2-TZVP with def2-SVP on C and H. So were that path's intermediates, and the reactants' complex and the deepest one where the potential binds them by over 34 kJ/mol, in one whole spin. That functional also gave the harmonic vibrations (by finite differences), the dipoles, the Mayer bond orders and the Hirshfeld charges, whose free atoms are spherical, spin-restricted Hartree–Fock ones.", "energies": "Single points on those structures in def2-TZVPD, with no counterpoise correction. ωB97M-V is the main method, and each molecule has the spin that is lowest in it. Open shells are unrestricted, and so is a singlet saddle, pair's complex or molecule with a partly filled d shell, where ωB97X-D3(BJ) finds that lower. Those states were tested for stability only in that functional, from which the others start. The d⁰ molecules of Cr, Ru and Os were tested too, unless a doubt says otherwise, but are taken as open shells only where all four functionals prefer that by 8 kJ/mol or more, since exact exchange favours it. Other singlet molecules are restricted and untested. r²SCAN has no exact exchange, and usually puts barriers too low. Spin–orbit coupling is left out, but for the levels of free O, OH and halogen atoms, which are from separate first-order PBE0 runs in our DFT code.", "thermal_terms": "Ideal gases at 1 bar, of rigid rotors with unscaled harmonic vibrations, each in one conformer. The entropy of modes under about 100 cm⁻¹ is damped by Grimme's formula. All the methods share these terms.", "rates": "Transition-state theory from the free reactants over each saddle, with Eckart's tunnelling. That is in series with their meeting, as hard spheres 5 Å across, and with the products' parting, by detailed balance with such a meeting (or for a single product, with its falling apart at kT/h). They're forward rates, in the limit of high pressure, with any complex in a steady state. An error of 10 kJ/mol changes one eightfold at 300 °C. The shared entropies' error can be tenfold too, and isn't in the spread."}, "known_errors": ["Against measurements on small molecules, ωB97M-V missed three of our five marks. Its reaction enthalpies are off by 7 kJ/mol on average (8%) in 27 cases with no transition metal, which passed, and by 20 (24%) in 14 with one, which missed. Its 16 rates of abstraction are off threefold on average, which passed. Its 12 other rates are off twentyfold, and their changes between like cases by 106%, which missed. The worst are its only two of transition metals: Ti(NMe2)4 with NH3 is ten million times too slow, for no known reason, and Fe(CO)4 with H2, which changes spin, 20,000 times too fast. Its 20 activation energies are off by 7 kJ/mol (42%), which missed. In that order CCSD(T), which lacks that Ti case, is off by 6%, 16%, elevenfold, eightfold and 21%. Four more cases have no calculated rate. Nearly all the rates are of silanes and germanes, and none is of Mo, W, Ru, Rh or Ir, nor of an exchange between centres, a silylation, an addition to an oxo or a transfer of O.", "In 47 random cases with a rate, most of them small, a separate search from other random starts gave one over ten times higher in 1 (2%), by 300,000 times, and over ten times lower in 2.", "DFT refines only the potential's lowest saddle for a stage, unless that fails. "], "molecules": {"NiCp(NO)": {"spin": "singlet", "reacting_bonds": ["Ni–C 2.14 Å, order 0.35; summed over that group's 5 donor atoms, 1.74"], "charges_e": ["Ni +0.17"], "dipole_D": 1.14, "symmetry_number": 5}, "SiH4": {"spin": "singlet", "reacting_bonds": ["H–Si 1.48 Å, order 0.96"], "dipole_D": 0.0, "symmetry_number": 12}, "Ni(SiH3)(NO)": {"spin": "singlet", "reacting_bonds": ["Ni–Si 2.33 Å, order 0.94"], "charges_e": ["Ni +0.19"], "dipole_D": 2.77, "symmetry_number": 1}, "CpH": {"spin": "singlet", "reacting_bonds": ["H–C 1.11 Å, order 0.92"], "dipole_D": 0.49, "symmetry_number": 2}}, "reaction_enthalpy_at_298_K_kJ_mol": {"ωB97M-V": 184.7, "PW6B95-D3(BJ)": 191.2, "PBE0-D3(BJ)": 179.1, "r²SCAN-D4": 212.7, "range": "33.6 kJ/mol, 18% of their mean size", "signs": "agree"}, "of_which_zero_point_kJ_mol": 1.4, "reaction_entropy_at_298_K_J_mol_K": 67.8, "ωB97M-V_reaction_free_energy_at_1_bar_kJ_mol": {"100 °C": 159.4, "200 °C": 152.7, "300 °C": 146.0, "400 °C": 139.3}, "paths": [{"whole_spin": "singlet", "tries": 128, "path": "The lowest found. A lower one may exist.", "stages": [{"imaginary_mode_cm-1": "956i", "enthalpy_over_the_free_reactants_at_298_K_kJ_mol": {"ωB97M-V": 158.5, "PW6B95-D3(BJ)": 161.8, "PBE0-D3(BJ)": 149.3, "r²SCAN-D4": 136.1, "range": "25.7 kJ/mol, 17% of their mean size", "signs": "agree"}, "of_which_zero_point_kJ_mol": -6.2, "entropy_at_298_K_J_mol_K": -107.2, "parting": ["Ni–C 2.08 Å, order 0.30; summed over that group's 5 donor atoms, 1.54", "H–Si 2.73 Å, order 0.07"], "forming": ["Ni–Si 2.26 Å, order 0.77", "H–C 1.52 Å, order 0.45"], "other_bonds_between_the_two": ["Ni–H 1.52 Å, order 0.50"], "charge_on_the_first_reactants_atoms_e": 0.11, "spin_on_them": -0.02, "structure_Å": "Ni 0.00 0.00 0.00; C 1.65 1.54 -0.16; H 2.16 1.93 0.71; C 2.05 0.45 -0.93; H 2.96 -0.13 -0.79; C 1.06 0.21 -1.96; H 1.11 -0.55 -2.73; C 0.03 1.14 -1.79; H -0.86 1.24 -2.42; C 0.32 1.97 -0.61; H -0.10 2.95 -0.43; N -1.27 -1.32 -0.26; O -2.27 -1.51 0.31; Si 0.24 -0.68 2.14; H -1.07 -0.83 2.84; H -0.54 1.34 0.47; H 0.94 -2.00 2.27; H 1.05 0.29 2.94"}], "lowest_complexes_found": [{"what": "the products' complex", "enthalpy_over_the_free_reactants_at_298_K_kJ_mol": {"ωB97M-V": 80.3, "PW6B95-D3(BJ)": 78.1, "PBE0-D3(BJ)": 62.2, "r²SCAN-D4": 44.0, "range": "36.3 kJ/mol, 55% of their mean size", "signs": "agree"}, "entropy_at_298_K_J_mol_K": -114.6, "parting": ["Ni–C 2.08 Å, order 0.38; summed over that group's 5 donor atoms, 1.49", "H–Si 2.66 Å, order 0.00"], "forming": ["Ni–Si 2.29 Å, order 0.64", "H–C 1.10 Å, order 0.94"], "other_bonds_between_the_two": ["N–Si 2.88 Å, order 0.19"], "charge_on_the_first_reactants_atoms_e": 0.1, "spin_on_them": 0.04}]}], "rates": {"°C": [100, 200, 300, 400], "log10_rate_constant_cm3_per_molecule_and_s": {"ωB97M-V": [-34.3, -29.4, -26.2, -23.9], "PW6B95-D3(BJ)": [-34.7, -29.8, -26.5, -24.2], "PBE0-D3(BJ)": [-33.0, -28.4, -25.4, -23.2], "r²SCAN-D4": [-35.7, -29.4, -25.3, -22.6], "range": [2.7, 1.4, 1.2, 1.6]}, "ωB97M-V_log10_chance_per_collision": [-24.9, -20.1, -16.9, -14.7], "ωB97M-V_limited_at_300_°C_by": "a saddle", "ωB97M-V_tunnelling_factor_at_the_highest_saddle": [1.0, 1.0, 1.0, 1.0]}, "doubts": ["Some of these results are doubtful; see the notes after them."], "notes_on_the_results": {"doubts": ["NiCp(NO) mixes spins (⟨S²⟩ is 0.83 in ωB97M-V, for 0), so one determinant describes it poorly, and nothing was projected out.", "Ni(SiH3)(NO) mixes spins (⟨S²⟩ is 0.95 in ωB97M-V, for 0), so one determinant describes it poorly, and nothing was projected out.", "The singlet saddle mixes spins (⟨S²⟩ is 0.48 in ωB97M-V, for 0), so one determinant describes it poorly, and nothing was projected out.", "A complex mixes spins (⟨S²⟩ is 0.47 in ωB97M-V, for 0), so one determinant describes it poorly, and nothing was projected out."]}, "run_times": ["search over shapes, conformers and spins, with the learned potential OrbMol-v2, 4 runs (5 to 13 atoms): 13 to 45 s each on 4 vCPUs (AMD EPYC, Intel Xeon).", "ωB97X-D3(BJ) relaxations and vibrations, and single points in four functionals, in PySCF (13 atoms): 882 s on 8 vCPUs (AMD EPYC).", "ωB97X-D3(BJ) relaxations and vibrations, and single points in four functionals, in PySCF, 2 runs (5 to 11 atoms): 24 to 154 s each on 4 vCPUs (AMD EPYC).", "ωB97X-D3(BJ) relaxations and vibrations, and single points in four functionals, in PySCF (7 atoms): 476 s on 16 vCPUs (AMD EPYC).", "search for a reaction's path, with the learned potential OrbMol-v2, 2 runs (18 atoms): 543 to 563 s each on 16 vCPUs (AMD EPYC).", "ωB97X-D3(BJ) saddle search and vibrations, and single points in four functionals, in PySCF (18 atoms): 6,987 s on 8 vCPUs (Intel Xeon).", "ωB97X-D3(BJ) relaxation of a complex, its vibrations, and single points in four functionals, in PySCF (18 atoms): 4,123 s on 8 vCPUs (AMD EPYC)."]}